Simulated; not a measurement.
{"material": "Pm-3m PrMg(100) on P6₃mc PbI₂(0001) [4H polytype]", "family": "metals on semiconductors and insulators", "design": {"substrate": "PbI2", "film": "PrMg", "fit": 1}, "method": "One abrupt interface between two stoichiometric slabs in vacuum, at 0 K, with the film strained to the substrate. Indices are on the axes of each space group's standard setting. Each crystal was relaxed beforehand in r²SCAN+rVV10 in VASP. The learned potential PET-MAD ranked its faces and endings, and with D3 chose the arrangement, and but for magnetic metals and some other magnets set the film's thinning and inner displacements and each slab's far face, which DFT holds as they are. r²SCAN+rVV10 in our DFT code (PAW, 480 eV, dipole correction) relaxed up to 6 Å on each side of the interface, and the same atoms of each slab alone, for up to three pairs of endings. The values are those of the pair with the highest work of separation less the cost of its two cuts, which is the potential's less what the bare slabs gain in DFT. Band edges are those of the unstrained bulk crystals in HSE06, plus any spin–orbit shift, lined up by the atoms' potentials in each slab's middle, and followed to the interface along any field there. The spin–orbit shifts of PbI₂ are HSE06's own, on that build. They're how far the whole zone's edges move, against the mean potential, when the coupling is turned on.", "check_against_measurements": {"summary": "The barriers were compared with published measurements on 249 pairs, whatever face was measured and with a pair's two barriers related by its measured gap, and were 0.45 eV off for electrons and 0.53 for holes (root mean square), with the largest misses on wide gaps. Their differences between two substrates under one metal beat predicting none, though for electrons only narrowly without the gaps of over 5 eV, but those between two metals on one substrate didn't: they were 0.44 eV off against 0.38, though 70% of those measured at 0.2 eV or more had the right sign. The works were compared with those of 62 pairs, mostly from liquid drops on ceramics or glass and then raised by 28% (the median by which the solid metals' calculated surface energies exceed their liquids' measured surface tensions), and were 0.76 J/m² too high on average, most of all on nitrides, SiC and diamond, and their differences were worse than predicting none (1.04 against 0.54 J/m²). The dipole is unchecked. Where two metals' barriers were calculated to differ by 0.65 eV or more, the measured difference was typically a third of that, so a ranking of metals is the calculation's, and may not hold in real contacts. The 25 electron barriers that were calculated at 0.6 eV or less, with 1.5 eV or more for holes, were 0.5 eV too low on average. About a fifth of the library was added after this comparison: most of its magnets, ordered alloys and semimetals, every crystal of over 24 atoms, and those with Pr, Nd or a noble gas. Eleven electron barriers with those metals, seven of them Cr's, were then 0.77 eV off, or 0.43 without Cr on BN, which was 2.2 eV too low. Three more were stopped unfinished.", "properties": {"electron barrier": {"bar": "missed, with an error in a change of substrate of 0.63 eV, against a bar of 0.40 and 1.31 for predicting no change", "least_change_taken_as_resolved": "0.65 eV"}, "hole barrier": {"bar": "missed, with an error in a change of substrate of 0.80 eV, against a bar of 0.40 and 1.71 for predicting no change", "least_change_taken_as_resolved": "0.8 eV"}}, "failed": {"a barrier's change between two metals on one substrate": "an error of 0.44 eV, against a bar of 0.40 and 0.38 for predicting no change", "work of separation": "an error in a change of 1.04 J/m², against a bar of 0.45 and 0.54 for predicting no change"}}, "known_limit": "Against measurements of liquid metals on crystals with a gap, this method's works of separation did worse than predicting no change. They are those of ideal, clean faces, and can be many times the measured ones, above all on diamond, SiC and nitrides.", "warnings": ["The 4f electrons of Pr are held in the core, as for a trivalent atom, by pslibrary's PAW files with an added f projector that was set by agreement with VASP.", "Nothing tests how far the two crystals would react in time, or whether this interface could be grown. Other faces, endings or oxygen contents can give very different values."], "caution": "Some of these results are doubtful; see the notes after them.", "substrate": {"formula": "PbI2", "space_group": "P6_3mc", "lattice_lengths_A": [4.57, 4.57, 14.122], "face": "(0001)", "cells_in_the_ending": 1, "outer_planes_before_relaxing": "I, Pb at 1.9 Å", "on_the_relaxed_bare_face": "each element's outermost atom lies at a depth of 0.0 Å for I and 1.9 Å for Pb", "hse06_gap_eV": 2.05, "r2scan_rvv10_gap_without_spin_orbit_coupling_eV": 2.59, "spin_orbit_coupling_included": true, "bare_ionisation_energy_eV": 6.45, "bare_electron_affinity_eV": 4.4}, "film": {"formula": "PrMg", "space_group": "Pm-3m", "lattice_lengths_A": [3.909, 3.909, 3.909], "face": "(100)", "cells_in_the_ending": 1, "outer_planes_before_relaxing": "Pr, Mg at 2.0 Å", "on_the_relaxed_bare_face": "each element's outermost atom lies at a depth of 0.0 Å for Pr and 1.9 Å for Mg", "note": "The lattice lengths are the unstrained crystal's, and the bare levels the strained film's.", "bare_work_function_eV": 2.58}, "fit": "6 cells of PrMg(100) on 5 of PbI₂(0001), with [001] along [1-100], in 90.4 Å² and 96 atoms; the film is strained by +1.2% and −2.6% in the plane and +1.1% along its normal", "values": {"electron_barrier_eV": 0.03, "hole_barrier_eV": 2.02, "work_of_separation_J_per_m2": 1.21, "shortest_distance_across_A": 3.29, "interface_dipole_eV": -1.85}, "standard_errors": {}, "definitions": {"electron_barrier_eV": "The substrate's conduction edge less the Fermi level.", "hole_barrier_eV": "The Fermi level less the substrate's valence edge.", "work_of_separation_J_per_m2": "The energy to part the interface into two relaxed slabs, with the film still strained.", "shortest_distance_across_A": "The shortest distance between an atom of the substrate and one of the film.", "interface_dipole_eV": "How far joining raises the film's levels against the substrate's, from where a common vacuum level puts them."}, "search": ["the learned potential PET-MAD, with D3's dispersion, relaxed 32 placings of 2 pairs of endings, and has a work of separation of 1.30 J/m² for this one", "PbI₂ ends, before relaxing and in one cell of its face, in I, Pb at 1.9 Å", "PrMg ends, before relaxing and in one cell of its face, in Pr, Mg at 2.0 Å", "this PbI₂ is the 4H polytype, with four planes of anions to a repeat", "the potential has no spin, and was given La in place of Pr"], "other_endings": null, "bonding": "shortest distance across 3.29 Å (Pr–I, the film's atom first); contacts within 1.17 times their covalent radii and 0.7 Å of both atoms' shortest: Pr–I 22.1 per nm² at 3.29–3.61 Å", "structure": {"cell_A": [[0.0, 7.915, 0.0], [-11.424, -3.957, 0.0], [0.0, 0.0, 51.84]], "symbols": "I Pb I I Pb I I Pb I I Pb I I Pb I I Pb I I Pb I I Pb I I Pb I I Pb I I Pb I I Pb I I Pb I I Pb I I Pb I I Pb I I Pb I I Pb I I Pb I I Pb I Mg Pr Mg Pr Mg Pr Mg Pr Mg Pr Mg Pr Mg Pr Mg Pr Mg Pr Mg Pr Mg Pr Mg Pr Mg Pr Mg Pr Mg Pr Mg Pr Mg Pr Mg Pr", "substrate_atoms": 60, "positions_from_the_learned_potential_A": [[-9.14, 2.63, 6.73], [-6.86, 1.31, 8.62], [-9.14, -0.0, 10.5], [-6.85, 1.32, 13.82], [-9.14, 2.64, 15.71], [-9.14, 0.0, 17.59], [-9.14, 2.64, 20.89], [-6.85, 1.32, 22.77], [-9.14, 0.0, 24.65], [-6.83, 1.24, 27.86], [-8.94, 1.84, 30.07], [-6.26, 0.84, 32.95], [-4.57, 2.63, 6.73], [-2.29, 1.31, 8.62], [-4.57, -0.0, 10.5], [-2.28, 1.32, 13.82], [-4.57, 2.64, 15.71], [-4.57, 0.0, 17.59], [-4.57, 2.64, 20.89], [-2.28, 1.32, 22.77], [-4.57, 0.0, 24.65], [-2.25, 1.25, 27.95], [-4.49, 1.68, 29.94], [-2.23, 0.85, 32.83], [-6.86, -1.32, 6.73], [-4.57, 5.27, 8.62], [-6.86, 3.95, 10.5], [-4.57, 5.28, 13.82], [-6.85, -1.32, 15.71], [-6.85, 3.96, 17.59], [-6.85, -1.32, 20.89], [-4.57, 5.28, 22.77], [-6.85, 3.96, 24.65], [-4.62, 5.15, 27.85], [-6.39, -1.18, 29.77], [-5.94, 4.78, 32.84], [-0.0, 2.63, 6.73], [-9.14, -2.64, 8.62], [-0.0, 7.91, 10.5], [-9.14, -2.64, 13.82], [-11.42, -1.32, 15.71], [0.0, 0.0, 17.59], [-11.42, -1.32, 20.89], [-9.14, -2.64, 22.77], [0.0, 0.0, 24.65], [-9.1, -2.58, 28.16], [-10.65, -0.86, 30.04], [-9.79, -3.18, 32.87], [-2.29, 6.59, 6.73], [-0.0, 5.27, 8.62], [-2.29, 3.95, 10.5], [-11.42, 1.32, 13.82], [-2.28, 6.6, 15.71], [-2.28, 3.96, 17.59], [-2.28, 6.6, 20.89], [-11.42, 1.32, 22.77], [-2.28, 3.96, 24.65], [-11.2, 1.47, 28.11], [-2.91, 6.8, 29.75], [-1.95, 4.78, 32.86], [-9.8, -3.14, 45.11], [-7.9, 2.8, 43.05], [-9.8, -3.14, 41.0], [-7.9, 2.79, 38.99], [-9.84, -3.14, 37.08], [-7.93, 2.86, 34.97], [-9.8, 0.82, 45.11], [-7.9, -1.16, 43.05], [-9.8, 0.82, 41.0], [-7.89, -1.14, 38.97], [-9.82, 0.82, 36.9], [-7.92, -1.23, 34.97], [-2.19, 0.82, 45.11], [-0.28, 6.76, 43.05], [-2.19, 0.82, 41.0], [-0.31, 6.74, 38.99], [-2.22, 0.85, 37.0], [-0.3, 6.8, 34.94], [-2.19, 4.77, 45.11], [-0.28, 2.8, 43.05], [-2.19, 4.78, 41.0], [-0.29, 2.82, 38.99], [-2.23, 4.75, 37.0], [-0.26, 2.76, 34.9], [-6.0, 0.82, 45.11], [-4.09, -1.16, 43.05], [-6.0, 0.82, 41.0], [-4.09, -1.16, 39.0], [-5.94, 0.84, 37.0], [-4.08, -1.16, 34.82], [-6.0, 4.77, 45.11], [-4.09, 2.8, 43.05], [-6.0, 4.78, 41.0], [-4.09, 2.8, 39.02], [-5.93, 4.76, 37.02], [-4.07, 2.82, 34.8]], "relaxed_positions_A": [[-9.14, 2.63, 6.73], [-6.86, 1.31, 8.62], [-9.14, -0.0, 10.5], [-6.85, 1.32, 13.82], [-9.14, 2.64, 15.71], [-9.14, 0.0, 17.59], [-9.14, 2.64, 20.89], [-6.85, 1.32, 22.77], [-9.14, 0.0, 24.65], [-6.83, 1.28, 27.88], [-8.77, 1.69, 30.33], [-6.35, 0.89, 32.71], [-4.57, 2.63, 6.73], [-2.29, 1.31, 8.62], [-4.57, -0.0, 10.5], [-2.28, 1.32, 13.82], [-4.57, 2.64, 15.71], [-4.57, 0.0, 17.59], [-4.57, 2.64, 20.89], [-2.28, 1.32, 22.77], [-4.57, 0.0, 24.65], [-2.21, 1.24, 27.99], [-4.5, 1.64, 29.95], [-2.27, 0.86, 32.76], [-6.86, -1.32, 6.73], [-4.57, 5.27, 8.62], [-6.86, 3.95, 10.5], [-4.57, 5.28, 13.82], [-6.85, -1.32, 15.71], [-6.85, 3.96, 17.59], [-6.85, -1.32, 20.89], [-4.57, 5.28, 22.77], [-6.85, 3.96, 24.65], [-4.66, 5.11, 27.8], [-6.72, -1.24, 29.64], [-5.96, 4.83, 32.74], [-0.0, 2.63, 6.73], [-9.14, -2.64, 8.62], [-0.0, 7.91, 10.5], [-9.14, -2.64, 13.82], [-11.42, -1.32, 15.71], [0.0, 0.0, 17.59], [-11.42, -1.32, 20.89], [-9.14, -2.64, 22.77], [0.0, 0.0, 24.65], [-9.15, -2.57, 28.08], [-10.65, -0.92, 30.06], [-9.82, -3.14, 32.56], [-2.29, 6.59, 6.73], [-0.0, 5.27, 8.62], [-2.29, 3.95, 10.5], [-11.42, 1.32, 13.82], [-2.28, 6.6, 15.71], [-2.28, 3.96, 17.59], [-2.28, 6.6, 20.89], [-11.42, 1.32, 22.77], [-2.28, 3.96, 24.65], [-11.08, 1.57, 28.32], [-2.96, 6.72, 29.66], [-1.91, 4.79, 32.62], [-9.83, -3.11, 44.64], [-7.93, 2.83, 42.59], [-9.83, -3.1, 40.54], [-7.93, 2.81, 38.61], [-9.84, -3.1, 36.75], [-7.97, 2.9, 34.76], [-9.83, 0.85, 44.64], [-7.93, -1.12, 42.59], [-9.83, 0.86, 40.54], [-7.93, -1.1, 38.6], [-9.83, 0.85, 36.61], [-7.97, -1.16, 34.73], [-2.21, 0.85, 44.64], [-0.31, 6.79, 42.59], [-2.21, 0.86, 40.54], [-0.3, 6.77, 38.61], [-2.21, 0.86, 36.75], [-0.26, 6.8, 34.7], [-2.21, 4.81, 44.64], [-0.31, 2.83, 42.59], [-2.21, 4.81, 40.54], [-0.3, 2.86, 38.6], [-2.23, 4.81, 36.7], [-0.25, 2.79, 34.7], [-6.02, 0.85, 44.64], [-4.12, -1.12, 42.59], [-6.02, 0.86, 40.54], [-4.12, -1.12, 38.62], [-6.01, 0.86, 36.67], [-4.12, -1.13, 34.64], [-6.02, 4.81, 44.64], [-4.12, 2.83, 42.59], [-6.02, 4.81, 40.54], [-4.12, 2.83, 38.63], [-6.02, 4.82, 36.77], [-4.13, 2.84, 34.65]], "largest_force_eV_per_A": 0.06}, "notes_on_the_results": {"warnings": ["The joined cell has rearranged, moving an atom of I in PbI₂ by 3.1 Å, and another search could end elsewhere.", "The crystals have begun to react or mix, and the values include that. These atoms have lost at least half of their shortest bonds to their own crystal, and are bonded to the other: 1 I of PbI₂ (from Pb to Pr).", "The comparison with measurements had no search of the whole zone, and took every spin–orbit shift from r²SCAN, so it doesn't test how the edges of PbI₂ are found here."], "why_null": "Values of other_endings that aren't known to be sound are left out."}, "run_times": ["structure search with the learned potential PET-MAD and D3 (96 atoms): 140 s on 16 vCPUs (AMD EPYC).", "r²SCAN+rVV10 potentials and edges of a bulk crystal in our DFT code (6 atoms): 5 s on 16 vCPUs (AMD EPYC).", "HSE06 band edges of a bulk crystal in our DFT code (6 atoms): 16 s on 16 vCPUs (AMD EPYC).", "r²SCAN+rVV10 relaxation of a slab in our DFT code, 4 runs (36 to 96 atoms): 31 to 1,025 s each on 16 vCPUs (AMD EPYC, Intel Xeon).", "r²SCAN+rVV10 single point of a slab in our DFT code, 5 runs (36 to 96 atoms): 17 to 558 s each on 16 vCPUs (AMD EPYC, Intel Xeon).", "r²SCAN+rVV10 relaxation of a slab in our DFT code (96 atoms): 1,031 s on 16 vCPUs (Intel Xeon).", "HSE06 band edges of PbI₂, at listed points and over the zone, in our DFT code (6 atoms): 19 s on 16 vCPUs (Intel Xeon).", "HSE06 band edges of PbI₂ over the zone, without and with spin–orbit coupling, each started from r²SCAN, in our DFT code (6 atoms): 486 s on 16 vCPUs (Intel Xeon)."]}